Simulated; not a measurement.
{"material": "P6₃/mmc Er(0001) on Cc Cu₂SiS₃(010)", "family": "metals on semiconductors and insulators", "design": {"substrate": "Cu2SiS3", "film": "Er", "fit": 1}, "method": "One abrupt interface between two stoichiometric slabs in vacuum, at 0 K, with the film strained to the substrate. Indices are on the axes of each space group's standard setting. Each crystal was relaxed beforehand in r²SCAN+rVV10 in VASP. The learned potential PET-MAD ranked its faces and endings, and with D3 chose the arrangement, and but for magnetic metals and some other magnets set the film's thinning and inner displacements and each slab's far face, which DFT holds as they are. r²SCAN+rVV10 in our DFT code (PAW, 480 eV, dipole correction) relaxed up to 6 Å on each side of the interface, and the same atoms of each slab alone, for up to three pairs of endings. The values are those of the pair with the highest work of separation less the cost of its two cuts, which is the potential's less what the bare slabs gain in DFT. Band edges are those of the unstrained bulk crystals in HSE06, plus any spin–orbit shift from r²SCAN in VASP, lined up by the atoms' potentials in each slab's middle, and followed to the interface along any field there.", "check_against_measurements": {"summary": "The barriers were compared with published measurements on 249 pairs, whatever face was measured and with a pair's two barriers related by its measured gap, and were 0.45 eV off for electrons and 0.53 for holes (root mean square), with the largest misses on wide gaps. Their differences between two substrates under one metal beat predicting none, though for electrons only narrowly without the gaps of over 5 eV, but those between two metals on one substrate didn't: they were 0.44 eV off against 0.38, though 70% of those measured at 0.2 eV or more had the right sign. The works were compared with those of 62 pairs, mostly from liquid drops on ceramics or glass and then raised by 28% (the median by which the solid metals' calculated surface energies exceed their liquids' measured surface tensions), and were 0.76 J/m² too high on average, most of all on nitrides, SiC and diamond, and their differences were worse than predicting none (1.04 against 0.54 J/m²). The dipole is unchecked. Where two metals' barriers were calculated to differ by 0.65 eV or more, the measured difference was typically a third of that, so a ranking of metals is the calculation's, and may not hold in real contacts. The 25 electron barriers that were calculated at 0.6 eV or less, with 1.5 eV or more for holes, were 0.5 eV too low on average. About a fifth of the library was added after this comparison: most of its magnets, ordered alloys and semimetals, every crystal of over 24 atoms, and those with Pr, Nd or a noble gas. Eleven electron barriers with those metals, seven of them Cr's, were then 0.77 eV off, or 0.43 without Cr on BN, which was 2.2 eV too low. Three more were stopped unfinished.", "properties": {"electron barrier": {"bar": "missed, with an error in a change of substrate of 0.63 eV, against a bar of 0.40 and 1.31 for predicting no change", "least_change_taken_as_resolved": "0.65 eV"}, "hole barrier": {"bar": "missed, with an error in a change of substrate of 0.80 eV, against a bar of 0.40 and 1.71 for predicting no change", "least_change_taken_as_resolved": "0.8 eV"}}, "failed": {"a barrier's change between two metals on one substrate": "an error of 0.44 eV, against a bar of 0.40 and 0.38 for predicting no change", "work of separation": "an error in a change of 1.04 J/m², against a bar of 0.45 and 0.54 for predicting no change"}}, "known_limit": "Against measurements of liquid metals on crystals with a gap, this method's works of separation did worse than predicting no change. They are those of ideal, clean faces, and can be many times the measured ones, above all on diamond, SiC and nitrides. Where our DFT code holds a lanthanide's 4f shell in the core, it uses pslibrary's PAW files with an added f projector. That projector was set by agreement with VASP, so a repeat in VASP isn't wholly independent. Our DFT code often warns that a k-mesh, which is shifted off Γ, lacks the crystal's symmetry. For 107 bulk crystals with that warning, the HSE06 gaps were within 0.1 eV of VASP's. Its effect on the slabs is untested.", "warnings": ["The 4f electrons of Er are held in the core, as for a trivalent atom, by pslibrary's PAW files with an added f projector that was set by agreement with VASP.", "Nothing tests how far the two crystals would react in time, or whether this interface could be grown. Other faces, endings or oxygen contents can give very different values."], "caution": "Some of these results are doubtful; see the notes after them.", "substrate": {"formula": "Cu2SiS3", "space_group": "Cc", "lattice_lengths_A": [6.284, 11.067, 6.266], "face": "(010)", "cells_in_the_ending": 1, "outer_planes_before_relaxing": "CuSiS₂, Cu₂S₂ at 1.9 Å", "on_the_relaxed_bare_face": "each element's outermost atom lies at a depth of 0.0 Å for S, 0.9 Å for Cu and 0.9 Å for Si", "hse06_gap_eV": 2.51, "r2scan_rvv10_gap_without_spin_orbit_coupling_eV": 1.66, "spin_orbit_coupling_included": true, "bare_ionisation_energy_eV": 6.07, "bare_electron_affinity_eV": 3.56}, "film": {"formula": "Er", "space_group": "P6_3/mmc", "lattice_lengths_A": [3.568, 3.568, 5.516], "face": "(0001)", "cells_in_the_ending": 1, "outer_planes_before_relaxing": "Er, Er at 2.8 Å", "note": "The lattice lengths are the unstrained crystal's, and the bare levels the strained film's.", "bare_work_function_eV": 3.36}, "fit": "10 cells of Er(0001) on 3 of Cu₂SiS₃(010), with [1-100] along [001], in 112.1 Å² and 194 atoms; the film is strained by +1.9% and −0.2% in the plane and −0.7% along its normal", "values": {"electron_barrier_eV": 1.06, "hole_barrier_eV": 1.45, "work_of_separation_J_per_m2": 3.3, "shortest_distance_across_A": 2.57, "interface_dipole_eV": -1.27}, "standard_errors": {}, "definitions": {"electron_barrier_eV": "The substrate's conduction edge less the Fermi level.", "hole_barrier_eV": "The Fermi level less the substrate's valence edge.", "work_of_separation_J_per_m2": "The energy to part the interface into two relaxed slabs, with the film still strained.", "shortest_distance_across_A": "The shortest distance between an atom of the substrate and one of the film.", "interface_dipole_eV": "How far joining raises the film's levels against the substrate's, from where a common vacuum level puts them."}, "search": ["the learned potential PET-MAD, with D3's dispersion, relaxed 32 placings, and has a work of separation of 2.54 J/m² for this one", "Cu₂SiS₃ ends, before relaxing and in one cell of its face, in CuSiS₂, Cu₂S₂ at 1.9 Å", "Er ends, before relaxing and in one cell of its face, in Er, Er at 2.8 Å", "the potential has no spin, and was given Y in place of Er"], "other_endings": [], "bonding": "shortest distance across 2.57 Å (Er–S, the film's atom first); contacts within 1.17 times their covalent radii and 0.7 Å of both atoms' shortest: Er–S 24.1 per nm² at 2.57–3.40 Å, Er–Si 8.0 per nm² at 2.67–3.15 Å, Er–Cu 11.6 per nm² at 2.74–3.36 Å", "structure": {"cell_A": [[6.266, 0.0, 0.0], [0.339, 17.897, 0.0], [0.0, 0.0, 48.0]], "symbols": "S S Si Cu S Cu Cu S Cu Si S S S S Si Cu S Cu Cu S Cu Si S S S S Si Cu S Cu Cu S Cu Si S S S S Si Cu S Cu Cu S Cu Si S S S S Si Cu S Cu Cu S Cu Si S S S S Si Cu S Cu Cu S Cu Si S S S S Si Cu S Cu Cu S Cu Si S S S S Si Cu S Cu Cu S Cu Si S S S S Si Cu S Cu Cu S Cu Si S S S S Si Cu S Cu Cu S Cu Si S S S S Si Cu S Cu Cu S Cu Si S S S S Si Cu S Cu Cu S Cu Si S S Er Er Er Er Er Er Er Er Er Er Er Er Er Er Er Er Er Er Er Er Er Er Er Er Er Er Er Er Er Er Er Er Er Er Er Er Er Er Er Er Er Er Er Er Er Er Er Er Er Er", "substrate_atoms": 144, "positions_from_the_learned_potential_A": [[0.13, 2.33, 6.96], [2.09, 5.19, 7.09], [1.75, 3.28, 7.81], [5.87, 0.33, 7.84], [3.19, 2.32, 8.98], [5.48, 2.97, 8.94], [3.53, 17.89, 9.07], [5.29, 5.27, 9.25], [2.16, 2.99, 10.88], [0.1, 0.13, 10.93], [6.27, 2.23, 10.97], [2.29, 5.31, 11.04], [5.42, 5.3, 12.73], [3.13, 2.23, 12.82], [3.22, 0.14, 12.83], [5.28, 2.99, 12.86], [2.13, 5.27, 14.53], [6.25, 0.01, 14.6], [2.13, 3.0, 14.71], [6.25, 2.29, 14.78], [3.13, 0.01, 16.46], [5.36, 3.12, 16.49], [5.28, 5.22, 16.49], [3.28, 2.32, 16.59], [0.14, 2.32, 18.26], [2.14, 5.22, 18.36], [2.23, 3.12, 18.36], [0.0, 0.01, 18.39], [3.12, 2.29, 20.07], [5.27, 3.0, 20.13], [3.12, 0.01, 20.25], [5.26, 5.27, 20.31], [2.15, 2.99, 21.99], [0.09, 0.14, 22.02], [6.26, 2.23, 22.03], [2.29, 5.3, 22.12], [5.46, 5.29, 23.83], [3.11, 2.29, 23.93], [3.18, 0.19, 23.84], [5.22, 3.05, 23.84], [2.22, 5.36, 25.69], [0.38, 17.85, 25.7], [2.15, 2.97, 26.0], [6.29, 2.21, 25.61], [2.81, 0.47, 26.94], [0.26, 2.86, 27.59], [5.58, 4.93, 27.65], [3.53, 2.37, 27.88], [4.42, 8.29, 6.96], [6.38, 11.16, 7.09], [6.04, 9.25, 7.81], [3.9, 6.3, 7.84], [1.22, 8.29, 8.98], [3.5, 8.93, 8.94], [1.22, 5.96, 9.07], [3.32, 11.24, 9.25], [0.19, 8.96, 10.88], [4.39, 6.1, 10.93], [4.3, 8.19, 10.97], [0.32, 11.27, 11.04], [3.45, 11.27, 12.73], [1.16, 8.2, 12.82], [1.24, 6.11, 12.83], [3.3, 8.96, 12.86], [6.42, 11.24, 14.53], [4.28, 5.98, 14.6], [6.42, 8.96, 14.71], [4.28, 8.26, 14.78], [1.16, 5.97, 16.46], [3.39, 9.09, 16.49], [3.3, 11.18, 16.49], [1.3, 8.28, 16.59], [4.43, 8.28, 18.26], [6.43, 11.18, 18.36], [0.25, 9.09, 18.36], [4.29, 5.97, 18.39], [1.14, 8.26, 20.07], [3.29, 8.96, 20.13], [1.14, 5.98, 20.25], [3.29, 11.24, 20.31], [0.17, 8.96, 21.99], [4.38, 6.11, 22.02], [4.29, 8.2, 22.03], [0.31, 11.27, 22.12], [3.44, 11.27, 23.84], [1.19, 8.18, 23.86], [1.26, 6.09, 23.9], [3.3, 9.01, 23.87], [0.22, 11.17, 25.51], [4.53, 5.93, 25.89], [0.17, 8.89, 25.71], [4.3, 8.16, 25.69], [0.95, 6.78, 27.0], [3.56, 8.62, 27.6], [3.55, 10.93, 27.52], [0.46, 8.75, 27.99], [2.44, 14.26, 6.96], [4.41, 17.12, 7.09], [4.07, 15.21, 7.81], [1.92, 12.27, 7.84], [5.51, 14.25, 8.98], [1.53, 14.9, 8.94], [5.51, 11.92, 9.07], [1.34, 17.2, 9.25], [4.48, 14.92, 10.88], [2.41, 12.06, 10.93], [2.32, 14.16, 10.97], [4.61, 17.24, 11.04], [1.47, 17.23, 12.73], [5.45, 14.16, 12.82], [5.53, 12.07, 12.83], [1.33, 14.92, 12.86], [4.45, 17.21, 14.53], [2.3, 11.95, 14.6], [4.45, 14.93, 14.71], [2.3, 14.22, 14.78], [5.45, 11.94, 16.46], [1.41, 15.05, 16.49], [1.32, 17.15, 16.49], [5.59, 14.25, 16.59], [2.46, 14.25, 18.26], [4.46, 17.15, 18.36], [4.55, 15.05, 18.36], [2.32, 11.94, 18.39], [5.43, 14.22, 20.07], [1.31, 14.93, 20.13], [5.44, 11.95, 20.25], [1.31, 17.21, 20.31], [4.46, 14.92, 21.99], [2.4, 12.07, 22.02], [2.31, 14.16, 22.03], [4.6, 17.23, 22.12], [1.48, 17.18, 23.78], [5.33, 14.16, 23.98], [5.52, 12.06, 23.89], [1.24, 14.83, 23.89], [4.42, 17.22, 25.53], [2.41, 12.0, 25.81], [4.19, 14.88, 25.83], [2.0, 14.24, 25.97], [5.64, 12.04, 27.47], [0.67, 13.92, 27.66], [1.36, 17.37, 27.75], [4.94, 15.32, 27.97], [2.17, 15.67, 41.04], [1.15, 17.48, 38.29], [2.17, 15.66, 35.42], [1.09, 17.43, 32.45], [2.47, 15.58, 29.36], [2.1, 12.09, 41.04], [1.08, 13.9, 38.29], [2.1, 12.08, 35.42], [1.23, 13.9, 32.6], [2.02, 11.98, 29.49], [5.27, 13.88, 41.04], [4.25, 15.69, 38.29], [5.27, 13.87, 35.42], [4.24, 15.75, 32.56], [5.41, 13.74, 30.04], [2.04, 8.51, 41.04], [1.01, 10.32, 38.29], [2.03, 8.5, 35.42], [1.02, 10.33, 32.53], [2.15, 8.22, 29.98], [5.2, 10.3, 41.04], [4.18, 12.11, 38.29], [5.2, 10.29, 35.42], [4.14, 12.05, 32.59], [5.17, 10.21, 29.73], [1.97, 4.93, 41.04], [0.94, 6.74, 38.29], [1.96, 4.92, 35.42], [0.82, 6.61, 32.54], [2.2, 4.75, 28.62], [5.13, 6.72, 41.04], [4.11, 8.53, 38.29], [5.13, 6.71, 35.42], [4.21, 8.52, 32.66], [5.26, 6.84, 29.51], [1.9, 1.35, 41.04], [0.88, 3.16, 38.29], [1.9, 1.35, 35.42], [0.95, 3.17, 32.58], [1.77, 1.4, 29.69], [5.07, 3.14, 41.04], [4.04, 4.95, 38.29], [5.06, 3.14, 35.42], [3.92, 5.06, 32.46], [5.1, 3.28, 29.97], [5.34, 17.46, 41.04], [3.98, 1.37, 38.29], [5.33, 17.45, 35.42], [4.0, 1.3, 32.49], [5.3, 17.88, 28.88]], "relaxed_positions_A": [[0.13, 2.33, 6.96], [2.09, 5.19, 7.09], [1.75, 3.28, 7.81], [5.87, 0.33, 7.84], [3.19, 2.32, 8.98], [5.48, 2.97, 8.94], [3.53, 17.89, 9.07], [5.29, 5.27, 9.25], [2.16, 2.99, 10.88], [0.1, 0.13, 10.93], [6.27, 2.23, 10.97], [2.29, 5.31, 11.04], [5.42, 5.3, 12.73], [3.13, 2.23, 12.82], [3.22, 0.14, 12.83], [5.28, 2.99, 12.86], [2.13, 5.27, 14.53], [6.25, 0.01, 14.6], [2.13, 3.0, 14.71], [6.25, 2.29, 14.78], [3.13, 0.01, 16.46], [5.36, 3.12, 16.49], [5.28, 5.22, 16.49], [3.28, 2.32, 16.59], [0.14, 2.32, 18.26], [2.14, 5.22, 18.36], [2.23, 3.12, 18.36], [0.0, 0.01, 18.39], [3.12, 2.29, 20.07], [5.27, 3.0, 20.13], [3.12, 0.01, 20.25], [5.26, 5.27, 20.31], [2.15, 2.99, 21.99], [0.09, 0.14, 22.02], [6.26, 2.23, 22.03], [2.29, 5.3, 22.12], [5.45, 5.36, 23.8], [3.13, 2.25, 23.86], [3.18, 0.15, 23.88], [5.2, 3.11, 23.79], [2.18, 5.38, 25.62], [0.2, 17.88, 25.59], [2.14, 3.08, 25.73], [6.28, 2.27, 25.53], [2.6, 0.69, 26.81], [-0.4, 2.8, 27.52], [5.4, 4.95, 27.45], [2.9, 2.64, 27.86], [4.42, 8.29, 6.96], [6.38, 11.16, 7.09], [6.04, 9.25, 7.81], [3.9, 6.3, 7.84], [1.22, 8.29, 8.98], [3.5, 8.93, 8.94], [1.22, 5.96, 9.07], [3.32, 11.24, 9.25], [0.19, 8.96, 10.88], [4.39, 6.1, 10.93], [4.3, 8.19, 10.97], [0.32, 11.27, 11.04], [3.45, 11.27, 12.73], [1.16, 8.2, 12.82], [1.24, 6.11, 12.83], [3.3, 8.96, 12.86], [6.42, 11.24, 14.53], [4.28, 5.98, 14.6], [6.42, 8.96, 14.71], [4.28, 8.26, 14.78], [1.16, 5.97, 16.46], [3.39, 9.09, 16.49], [3.3, 11.18, 16.49], [1.3, 8.28, 16.59], [4.43, 8.28, 18.26], [6.43, 11.18, 18.36], [0.25, 9.09, 18.36], [4.29, 5.97, 18.39], [1.14, 8.26, 20.07], [3.29, 8.96, 20.13], [1.14, 5.98, 20.25], [3.29, 11.24, 20.31], [0.17, 8.96, 21.99], [4.38, 6.11, 22.02], [4.29, 8.2, 22.03], [0.31, 11.27, 22.12], [3.43, 11.3, 23.82], [1.26, 8.24, 23.84], [1.28, 6.16, 23.88], [3.47, 8.94, 24.05], [0.14, 11.27, 25.62], [4.36, 6.09, 25.7], [0.84, 8.95, 26.04], [4.7, 8.33, 25.93], [1.7, 6.97, 27.28], [2.96, 8.94, 27.21], [3.21, 11.23, 27.23], [0.36, 9.74, 29.2], [2.44, 14.26, 6.96], [4.41, 17.12, 7.09], [4.07, 15.21, 7.81], [1.92, 12.27, 7.84], [5.51, 14.25, 8.98], [1.53, 14.9, 8.94], [5.51, 11.92, 9.07], [1.34, 17.2, 9.25], [4.48, 14.92, 10.88], [2.41, 12.06, 10.93], [2.32, 14.16, 10.97], [4.61, 17.24, 11.04], [1.47, 17.23, 12.73], [5.45, 14.16, 12.82], [5.53, 12.07, 12.83], [1.33, 14.92, 12.86], [4.45, 17.21, 14.53], [2.3, 11.95, 14.6], [4.45, 14.93, 14.71], [2.3, 14.22, 14.78], [5.45, 11.94, 16.46], [1.41, 15.05, 16.49], [1.32, 17.15, 16.49], [5.59, 14.25, 16.59], [2.46, 14.25, 18.26], [4.46, 17.15, 18.36], [4.55, 15.05, 18.36], [2.32, 11.94, 18.39], [5.43, 14.22, 20.07], [1.31, 14.93, 20.13], [5.44, 11.95, 20.25], [1.31, 17.21, 20.31], [4.46, 14.92, 21.99], [2.4, 12.07, 22.02], [2.31, 14.16, 22.03], [4.6, 17.23, 22.12], [1.45, 17.16, 23.78], [5.38, 14.19, 23.93], [5.53, 12.13, 23.89], [1.35, 14.68, 24.05], [4.28, 17.18, 25.66], [2.18, 12.38, 25.51], [3.84, 15.03, 27.23], [1.78, 14.48, 26.35], [5.07, 12.51, 27.2], [-0.16, 14.54, 27.46], [1.1, 17.58, 27.66], [3.03, 17.64, 30.64], [1.76, 15.84, 40.66], [0.73, 17.65, 37.91], [1.75, 15.83, 35.04], [0.71, 17.57, 32.25], [1.73, 15.65, 29.37], [1.69, 12.26, 40.66], [0.66, 14.07, 37.91], [1.68, 12.25, 35.04], [0.72, 13.93, 32.24], [1.22, 12.24, 28.73], [4.86, 14.05, 40.66], [3.83, 15.86, 37.91], [4.85, 14.04, 35.04], [3.92, 15.8, 32.35], [4.82, 14.01, 29.74], [1.62, 8.68, 40.66], [0.6, 10.49, 37.91], [1.62, 8.67, 35.04], [0.66, 10.42, 31.97], [2.2, 7.9, 29.82], [4.79, 10.47, 40.66], [3.76, 12.28, 37.91], [4.78, 10.46, 35.04], [3.71, 12.25, 32.37], [4.24, 10.61, 29.56], [1.55, 5.1, 40.66], [0.53, 6.91, 37.91], [1.55, 5.09, 35.04], [0.24, 6.73, 32.21], [1.47, 4.77, 28.89], [4.72, 6.89, 40.66], [3.7, 8.7, 37.91], [4.72, 6.88, 35.04], [3.74, 8.74, 32.49], [5.23, 7.39, 28.47], [1.48, 1.52, 40.66], [0.46, 3.33, 37.91], [1.48, 1.51, 35.04], [0.53, 3.4, 32.31], [1.12, 1.56, 29.54], [4.65, 3.31, 40.66], [3.63, 5.12, 37.91], [4.65, 3.3, 35.04], [3.37, 5.31, 32.26], [4.56, 3.59, 29.73], [4.92, 17.63, 40.66], [3.56, 1.54, 37.91], [4.92, 17.62, 35.04], [3.63, 1.61, 32.3], [4.93, 17.45, 28.73]], "largest_force_eV_per_A": 0.034}, "notes_on_the_results": {"warnings": ["The joined cell has rearranged, moving an atom of S in Cu₂SiS₃ by 5.2 Å and an atom of Er in Er by 1.3 Å, and another search could end elsewhere.", "The crystals have begun to react or mix, and the values include that. These atoms have lost at least half of their shortest bonds to their own crystal, and are bonded to the other: 2 Cu of Cu₂SiS₃ (from S to Er), 2 S of Cu₂SiS₃ (from Cu to Er) and 1 Si of Cu₂SiS₃ (from S to Er)."]}, "run_times": ["structure search with the learned potential PET-MAD and D3 (194 atoms): 579 s on 16 vCPUs (AMD EPYC).", "r²SCAN+rVV10 potentials and edges of a bulk crystal in our DFT code (12 atoms): 11 s on 16 vCPUs (AMD EPYC).", "HSE06 band edges of a bulk crystal in our DFT code (12 atoms): 19 s on 16 vCPUs (AMD EPYC).", "r²SCAN+rVV10 relaxation of a slab in our DFT code, 4 runs (50 to 194 atoms): 154 to 4,106 s each on 16 vCPUs (AMD EPYC, Intel Xeon).", "r²SCAN+rVV10 single point of a slab in our DFT code (194 atoms): 467 s on 60 vCPUs (Intel Xeon).", "r²SCAN+rVV10 single point of a slab in our DFT code, 2 runs (50 to 144 atoms): 93 to 240 s each on 16 vCPUs (Intel Xeon)."]}